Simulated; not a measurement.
{"property": "local vibrational modes of a defect", "host": "zinc-blende CdTe", "formula": "CdTe", "defect": "a vacancy of Cd paired with an interstitial H", "symbol": "v_Cd–H_i", "charge": "-1", "space_group_of_the_host": "F-43m", "series": ["Local modes of an interstitial H paired with another defect, in zinc-blende CdTe", "Local modes of v_Cd–H_i in zinc-blende CdTe, by charge", "Local modes of v_Cd–H_i(-1) across hosts"], "method": "Every value is calculated by DFT, and not measured, in the plane-wave PAW program VASP 6.6.1, and is in the meta-GGA r²SCAN unless it's under another method's name. The cell has 64 sites, on the lattice of r²SCAN in our DFT code, with a shifted 2×2×2 k-mesh, a cutoff of 500 eV and the PAW files Cd_GW, H_GW and Te_GW. Its charge has a uniform background, and its forces no correction for that. Each run began with a rough one in PBEsol, from neutral atoms, whose mismatch in charge can set off a BRMIX warning there. The form and spin that it starts from were the lowest at this charge in HSE06, in a search of many sites, shapes and spins in our DFT code, on an earlier build, in which this charge is stable for some Fermi levels. That leaves out states whose carrier spreads into the host's bands. Such a search misses a lower form in about 4% of cases. r²SCAN relaxed that start, and moved the light atom (H#1) by ±0.02 Å along three axes. The other force constants began as the perfect supercell's in r²SCAN, with guessed springs for new bonds. Those that a local mode needs were then calculated, by further moves along it, until at least 95% of it lay along calculated moves. That analysis is by our own code. To compare methods, r²SCAN, the screened hybrid HSE06 and the GGAs PBEsol and RPBE were each set to relax the defect in a cell of 64 sites with one k-point, and to move it there along the highest of those modes, up to three (only the highest of a degenerate set), allowing for a small change in their shape. All keep that one lattice. Each method's own would change its values. A stretch's anharmonic levels solve Schrödinger's equation on r²SCAN's curve along that mode alone. That leaves out its coupling to bends, rotation and the neighbours' own motion, which matters most for H between two atoms or in a strong hydrogen bond. There is no dispersion term, spin–orbit coupling, temperature or zero-point expansion of the lattice.", "lab_check": "For modes of H, r²SCAN passed a check against 43 measured lines, mostly stretches, in Si, Ge, III–V and II–VI compounds and oxides. Taking the anharmonic fundamental where one is given, it was 3.3% off on average and 12% at worst, and its changes between defects in one host were 15% off, with the right sign in all 61 that were over 3%. Ten of those stretches have only a harmonic value, which was 5% too high on average. With the same anharmonic shifts, HSE06 was about 4% off (mostly too high), PBEsol 6% (mostly too low) and RPBE 3%. Over both H and heavier atoms, 45 isotope shifts were 4.6% off. Most of the measured lines were read in abstracts, reviews and tables, and no mode in a gap of the host's bands was among them.", "known_error": "No larger cell was tried in this host. In silicon, a cell of this size with this k-mesh mostly gave wavenumbers up to 3% lower than one of 216 sites, and another structure for H beside Pt or Ag. Harder PAW files at 950 eV changed 115 defects' modes by 0.5% on average and 7% at most. Moving every atom changed three defects' by at most 0.2%. A mode near a band's edge can count as local in one cell and not in another, and one can be missed if it's weakly localised, above all in a gap, or if it lies mostly on a displaced neighbour. Under 1,000 cm⁻¹ HSE06's values, which come from its forces, are now and then rough. ", "definitions": "A local mode here lies outside the perfect crystal's phonon bands (over 1% above their top, or in a gap and 2.5% clear of them), and has at least 30% of its kinetic energy on the light atoms and their neighbours. The defect's other atoms may have modes of their own, which are given apart, and only where they were calculated and lie over 2% above the bands. The point group is that of the atoms within about 3 Å of the defect, to 0.05 Å. Modes that it makes degenerate are given as one, at their mean, since the cell's shape and its k-points can split them, and can lower the point group too. Wavenumbers are harmonic unless they're called anharmonic, and are for each element's commonest isotope. Whether a mode shows in infrared absorption or Raman scattering isn't calculated. A light atom's force constants and own wavenumbers are with every other atom held, along its three principal axes, and aren't lines of a spectrum. Its quartiles are those of the wavenumbers among which its kinetic energy along that axis is shared once all atoms move. Inside the host's bands these are rough, since they rest mostly on the perfect crystal's force constants, and are no sharp lines. A small v is a vacancy.", "structure_in_r²SCAN": {"shape": "One H lies between the sites, with 1 Te at 1.67 Å. A 4-fold site of Cd is empty, 1.45 Å from the H.", "point_group": "C3v", "atoms_Å": {"H#1": "0.000 0.000 0.000", "Te#2": "-0.965 -0.958 0.963"}, "largest_force_left_eV/Å": 0.009}, "electrons_in_r²SCAN": {"net_spin_μB": 0, "least_gap_within_one_spin_at_the_k_point_eV": 2.0, "energies_of_other_net_spins_above_it_unrelaxed_with_64_sites_and_one_k_point_eV": {"2 μB": 1.98}}, "top_of_the_host's_phonon_bands_in_r²SCAN": "158 cm⁻¹, from the force constants of a perfect cell of 216 sites. Those lack the long-range field of the longest longitudinal optical waves, which may lie higher, or in a gap. Without that field a gap among the optical bands can also close, and a mode in it then isn't listed.", "local_modes": [{"r²SCAN_wavenumber_cm⁻¹": 2059, "degeneracy": 1, "lies": "1201% above the host's phonon bands", "motion": "It mainly stretches Te#2–H#1.", "shares_of_its_kinetic_energy": {"H#1": 0.99}, "moves_for_a_longest_of_1": {"H#1": "0.58 0.58 -0.58"}, "changes_of_bonds_with_those_moves": {"H#1–Te#2": 1.01}, "direction_of_H#1's_move": "0° from a ⟨111⟩ direction", "isotopes_in_r²SCAN": [{"change": "D in place of H at H#1", "wavenumber_cm⁻¹": 1462, "shift_cm⁻¹": -596.9, "ratio_of_H's_to_D's": 1.408}], "anharmonic_in_r²SCAN": {"fundamental_cm⁻¹": 1965, "change_from_the_harmonic_%": -4.5, "first_overtone_cm⁻¹": 3834, "fundamental_with_D_cm⁻¹": 1415, "ratio_of_H's_to_D's": 1.389, "change_in_Te#2–H#1_in_Å_and_energy_in_eV": ["-0.326 1.428", "-0.163 0.271", "0.000 0.000", "0.163 0.159", "0.326 0.494", "0.489 0.868"]}, "by_method_with_64_sites_and_one_k_point_cm⁻¹": {"r²SCAN": 2066, "HSE06": 2083, "PBEsol": 1947, "RPBE": 1989}, "methods'_range_as_%_of_their_mean": 6.7}, {"r²SCAN_wavenumber_cm⁻¹": 379, "degeneracy": 2, "split_in_this_cell_into_cm⁻¹": [380, 378], "lies": "139% above the host's phonon bands", "motion": "H#1 moves across its bond to Te#2: a bend, or wag.", "shares_of_its_kinetic_energy": {"H#1": 0.98}, "isotopes_in_r²SCAN": [{"change": "D in place of H at H#1", "wavenumber_cm⁻¹": 271, "shift_cm⁻¹": -107.7, "ratio_of_H's_to_D's": 1.397}], "by_method_with_64_sites_and_one_k_point_cm⁻¹": {"r²SCAN": 381, "HSE06": 399, "PBEsol": 369, "RPBE": 355}, "methods'_range_as_%_of_their_mean": 11.8}], "light_atoms_in_r²SCAN": [{"atom": "H#1", "neighbours_Å": {"Te#2": 1.666}, "principal_axes": [{"axis": "-0.58 -0.58 0.58", "force_constant_eV/Å²": 15.6, "own_wavenumber_cm⁻¹": 2051, "quartiles_cm⁻¹": [2060, 2060, 2060]}, {"axis": "-0.81 0.45 -0.37", "force_constant_eV/Å²": 0.52, "own_wavenumber_cm⁻¹": 376, "quartiles_cm⁻¹": [380, 380, 380]}, {"axis": "0.04 0.69 0.73", "force_constant_eV/Å²": 0.52, "own_wavenumber_cm⁻¹": 374, "quartiles_cm⁻¹": [380, 380, 380]}], "harmonic_zero_point_energy_saved_by_D_meV": 51}], "bonds_by_method_with_64_sites_and_one_k_point_Å": {"H#1–Te#2": {"r²SCAN": 1.665, "HSE06": 1.664, "PBEsol": 1.688, "RPBE": 1.681}}, "host_crystal": {"primitive_cell_Å": ["3.2787 -3.2787 0.0000", "-3.2787 0.0000 -3.2787", "3.2787 3.2787 0.0000"], "supercell_matrices": {"64 sites": [[-2, -4, -2], [-2, 0, 2], [-2, 0, -2]]}}, "run_times": ["r²SCAN relaxation, force constants and local modes, in VASP, in the small cell, on a 2×2×2 k-mesh (64 atoms): 5,953 s on 32 vCPUs (AMD EPYC).", "r²SCAN relaxation and displacements, in VASP, in the small cell (64 atoms): 402 s on 32 vCPUs (AMD EPYC).", "HSE06 relaxation and displacements, in VASP, in the small cell (64 atoms): 2,760 s on 32 vCPUs (AMD EPYC).", "PBEsol relaxation and displacements, in VASP, in the small cell (64 atoms): 437 s on 32 vCPUs (AMD EPYC).", "RPBE relaxation and displacements, in VASP, in the small cell (64 atoms): 451 s on 32 vCPUs (AMD EPYC).", "r²SCAN single point at another spin, in VASP, in the small cell (64 atoms): 179 s on 32 vCPUs (AMD EPYC)."]}